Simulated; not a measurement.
{"material": "F-43m GaN(110) on Pnma YFeO₃(001)", "family": "junctions of semiconductors and insulators", "design": {"substrate": "YFeO3", "film": "GaN F-43m", "fit": 1}, "method": "One abrupt interface between two stoichiometric slabs in vacuum, at 0 K, with the film strained to the substrate. Indices are on the axes of each space group's standard setting. Each crystal was relaxed beforehand in r²SCAN+rVV10 in VASP. The learned potential PET-MAD ranked its faces and endings, and with D3 chose the arrangement, and but for magnetic metals and some other magnets set the film's thinning and inner displacements and each slab's far face, which DFT holds as they are. r²SCAN+rVV10 in our DFT code (PAW, 480 eV, dipole correction) relaxed up to 6 Å on each side of the interface, and the same atoms of each slab alone, for up to three pairs of endings. The values are those of the pair with the highest work of separation less the cost of its two cuts, which is the potential's less what the bare slabs gain in DFT. Band edges are those of the unstrained bulk crystals in HSE06, plus any spin–orbit shift from r²SCAN in VASP, lined up by the atoms' potentials in each slab's middle, and followed to the interface along any field there.", "check_against_measurements": {"summary": "The valence offsets were compared with published measurements on 103 pairs, whatever face was measured, and the conduction offsets on 40, many of them derived from measured gaps. They were 0.91 and 0.93 eV off (root mean square). Half of the valence offsets were within 0.38 eV, but 19 missed by over 1 eV, and the worst by 3.9 eV. Sorted afterwards, those with a face that is said to be made neutral by a partly filled plane, or with a warning of a field, did no better than predicting no change, and those with a gap of over 6 eV were about 1.2 eV off. The work and the dipole are unchecked. About a fifth of the library was added after this comparison: most of its magnets, ordered alloys and semimetals, every crystal of over 24 atoms, and those with Pr, Nd or a noble gas.", "properties": {"valence offset": {"bar": "missed, with a mean error in a change of 0.92 eV, against a bar of 0.35 and 1.76 for predicting no change", "least_change_taken_as_resolved": "0.95 eV"}, "conduction offset": {"bar": "missed, with a mean error in a change of 0.70 eV, against a bar of 0.35 and 1.42 for predicting no change", "least_change_taken_as_resolved": "0.95 eV"}}}, "known_limit": "Our DFT code often warns that a k-mesh, which is shifted off Γ, lacks the crystal's symmetry. For 107 bulk crystals with that warning, the HSE06 gaps were within 0.1 eV of VASP's. Its effect on the slabs is untested.", "warnings": ["HSE06 can miss a magnet's gap by over 1 eV. It makes those of iron(III)'s and chromium(III)'s oxides too wide, and those of manganese(II)'s compounds too narrow.", "Nothing tests how far the two crystals would react in time, or whether this interface could be grown. Other faces, endings or oxygen contents can give very different values."], "caution": "Some of these results are doubtful; see the notes after them.", "substrate": {"formula": "YFeO3", "space_group": "Pnma", "lattice_lengths_A": [5.588, 7.568, 5.253], "face": "(001)", "cells_in_the_ending": 1, "outer_planes_before_relaxing": "O₂, O at 0.4 Å, Y₂Fe₂ at 1.0 Å, O at 1.6 Å", "on_the_relaxed_bare_face": "each element's outermost atom lies at a depth of 0.0 Å for O, 0.8 Å for Y and 0.9 Å for Fe", "space_group_note": "The group is that without the spins. The cell was relaxed in a magnetic order of lower symmetry.", "hse06_gap_eV": 3.63, "r2scan_rvv10_gap_without_spin_orbit_coupling_eV": 1.64, "spin_orbit_coupling_included": false, "bare_ionisation_energy_eV": 6.52, "bare_electron_affinity_eV": 2.89}, "film": {"formula": "GaN", "space_group": "F-43m", "lattice_lengths_A": [4.497, 4.497, 4.497], "face": "(110)", "cells_in_the_ending": 1, "outer_planes_before_relaxing": "GaN, GaN at 1.6 Å", "on_the_relaxed_bare_face": "each element's outermost atom lies at a depth of 0.0 Å for N and 0.2 Å for Ga", "note": "The lattice lengths are the unstrained crystal's, and the bare levels the strained film's.", "hse06_gap_eV": 3.0, "r2scan_rvv10_gap_without_spin_orbit_coupling_eV": 2.14, "spin_orbit_coupling_included": true, "bare_ionisation_energy_eV": 6.67, "bare_electron_affinity_eV": 3.67}, "fit": "3 cells of GaN(110) on 1 of YFeO₃(001), with [1-1-2] along [100], in 42.3 Å² and 162 atoms; the film is strained by +1.5% and −2.8% in the plane and +0.4% along its normal", "values": {"valence_offset_eV": 0.75, "conduction_offset_eV": 0.13, "work_of_separation_J_per_m2": 2.35, "shortest_distance_across_A": 1.87, "interface_dipole_eV": 0.9, "alignment": "between types I and II, as the two conduction edges are nearly level"}, "standard_errors": {}, "definitions": {"valence_offset_eV": "The film's valence edge less the substrate's.", "conduction_offset_eV": "The film's conduction edge less the substrate's.", "work_of_separation_J_per_m2": "The energy to part the interface into two relaxed slabs, with the film still strained.", "shortest_distance_across_A": "The shortest distance between an atom of the substrate and one of the film.", "interface_dipole_eV": "How far joining raises the film's levels against the substrate's, from where a common vacuum level puts them."}, "search": ["the learned potential PET-MAD, with D3's dispersion, relaxed 32 placings, and has a work of separation of 2.41 J/m² for this one", "YFeO₃ ends, before relaxing and in one cell of its face, in O₂, O at 0.4 Å, Y₂Fe₂ at 1.0 Å, O at 1.6 Å", "GaN ends, before relaxing and in one cell of its face, in GaN, GaN at 1.6 Å", "the potential has no spin, and was given Ga in place of Fe"], "other_endings": [], "bonding": "shortest distance across 1.87 Å (Ga–O, the film's atom first); contacts within 1.17 times their covalent radii and 0.7 Å of both atoms' shortest: Ga–O 7.1 per nm² at 1.87–1.93 Å, N–Fe 2.4 per nm² at 2.21 Å, N–Y 4.7 per nm² at 2.35–2.87 Å", "magnetism": ["bulk YFeO₃ is antiferromagnetic, with 4.0 µB on Fe, which came lowest from 4 collinear starts in VASP's r²SCAN before it was relaxed, by 82 meV for each magnetic atom; longer and non-collinear orders weren't tried, and the real crystal's may differ", "in our DFT code's spheres, which differ from VASP's, its magnetic atoms nearest the interface have 3.8 µB on Fe, against 3.6 µB on Fe at the bare face; inside the slab they have 3.8 µB on Fe", "YFeO₃'s cells are counted as magnetic ones, and its slab's moments needn't cancel", "YFeO₃'s edges leave out spin–orbit coupling", "with spins started as in the bulk, the joined cell has 0.0 µB, and its parts 0.0"], "moments_of_the_structures_atoms_bohr_magnetons": [-0.17, 0.17, -0.0, -0.0, 3.62, -3.62, 0.0, 0.0, 0.04, -0.04, -0.07, 0.07, -0.0, -0.0, -3.76, 3.76, -0.0, 0.0, -0.01, 0.01, 0.01, -0.01, -0.0, 0.0, 3.78, -3.78, -0.0, -0.0, 0.01, -0.01, -0.01, 0.01, 0.0, -0.0, -3.79, 3.79, -0.0, -0.0, -0.01, 0.01, 0.01, -0.01, -0.0, 0.0, 3.79, -3.79, -0.0, -0.0, 0.01, -0.01, -0.01, 0.01, 0.0, -0.0, -3.79, 3.79, 0.0, 0.0, -0.01, 0.01, 0.01, -0.01, -0.0, 0.0, 3.77, -3.79, 0.0, -0.0, 0.03, -0.02, -0.02, 0.01, 0.02, -0.0, -3.74, 3.72, 0.0, 0.0, 0.08, 0.02, -0.02, 0.02, 0.02, -0.0, 3.76, -3.75, -0.0, -0.01, -0.12, 0.11, 0.0, -0.0, -0.0, -0.0, 0.0, -0.0, 0.0, 0.0, 0.0, -0.0, -0.0, 0.0, 0.0, -0.0, 0.0, 0.0, 0.0, -0.0, 0.0, 0.01, 0.0, -0.01, -0.0, 0.06, 0.0, -0.0, -0.0, -0.0, -0.0, -0.0, -0.0, -0.0, -0.0, -0.0, -0.0, -0.0, -0.0, -0.0, -0.0, -0.0, 0.0, 0.0, -0.0, -0.0, -0.0, -0.0, -0.0, -0.0, -0.0, -0.0, 0.0, -0.0, -0.0, -0.0, -0.0, -0.0, -0.0, -0.0, 0.0, -0.0, -0.0, -0.0, -0.0, -0.0, -0.0, -0.0, -0.0, -0.01, -0.0, 0.0, -0.0, -0.1], "structure": {"cell_A": [[5.588, 0.0, 0.0], [0.0, 7.568, 0.0], [0.0, 0.0, 56.0]], "symbols": "O O O Y Fe Fe Y O O O O O O Y Fe Fe Y O O O O O O Y Fe Fe Y O O O O O O Y Fe Fe Y O O O O O O Y Fe Fe Y O O O O O O Y Fe Fe Y O O O O O O Y Fe Fe Y O O O O O O Y Fe Fe Y O O O O O O Y Fe Fe Y O O O Ga N Ga N Ga N Ga N Ga N Ga N Ga N Ga N Ga N Ga N Ga N Ga N Ga N Ga N Ga N Ga N Ga N Ga N Ga N Ga N Ga N Ga N Ga N Ga N Ga N Ga N Ga N Ga N Ga N Ga N Ga N Ga N Ga N Ga N Ga N Ga N", "substrate_atoms": 90, "positions_from_the_learned_potential_A": [[1.86, 3.61, 7.17], [1.86, 0.18, 7.17], [0.15, 5.67, 7.62], [2.99, 1.89, 7.93], [0.19, 7.55, 8.07], [0.19, 3.8, 8.06], [2.46, 5.68, 7.99], [5.29, 1.89, 8.24], [3.95, 4.16, 9.0], [3.95, 7.19, 9.0], [1.1, 4.12, 9.73], [1.1, 7.22, 9.73], [2.59, 1.89, 10.07], [5.21, 5.67, 10.45], [2.82, 7.56, 10.62], [2.82, 3.79, 10.62], [0.39, 1.89, 10.73], [3.02, 5.68, 11.16], [4.48, 3.34, 11.65], [4.48, 0.44, 11.65], [1.7, 3.35, 12.22], [1.7, 0.43, 12.22], [0.22, 5.68, 12.65], [3.19, 1.89, 13.13], [0.0, 0.0, 13.23], [0.0, 3.78, 13.23], [2.4, 5.68, 13.33], [5.37, 1.89, 13.81], [3.89, 4.21, 14.24], [3.89, 7.14, 14.24], [1.09, 4.21, 14.85], [1.09, 7.14, 14.85], [2.58, 1.89, 15.28], [5.2, 5.68, 15.76], [2.79, 0.0, 15.86], [2.79, 3.78, 15.86], [0.39, 1.89, 15.96], [3.01, 5.68, 16.44], [4.5, 3.35, 16.87], [4.5, 0.43, 16.87], [1.7, 3.35, 17.48], [1.7, 0.43, 17.48], [0.22, 5.68, 17.9], [3.19, 1.89, 18.39], [0.0, 0.0, 18.48], [0.0, 3.78, 18.48], [2.4, 5.68, 18.58], [5.37, 1.89, 19.07], [3.89, 4.21, 19.49], [3.89, 7.14, 19.49], [1.09, 4.21, 20.1], [1.09, 7.14, 20.1], [2.58, 1.89, 20.53], [5.2, 5.68, 21.01], [2.79, 0.0, 21.11], [2.79, 3.78, 21.11], [0.39, 1.89, 21.21], [3.01, 5.68, 21.69], [4.5, 3.35, 22.12], [4.5, 0.43, 22.12], [1.7, 3.35, 22.73], [1.7, 0.43, 22.73], [0.22, 5.68, 23.16], [3.19, 1.89, 23.64], [0.0, 0.0, 23.74], [0.0, 3.78, 23.74], [2.4, 5.68, 23.84], [5.37, 1.89, 24.32], [3.89, 4.19, 24.7], [3.89, 7.2, 24.78], [1.06, 4.16, 25.39], [1.06, 7.1, 25.3], [2.53, 1.92, 25.76], [5.21, 5.64, 26.3], [2.71, 0.05, 26.3], [2.81, 3.74, 26.3], [0.26, 1.99, 26.51], [2.95, 5.69, 26.74], [4.37, 3.41, 27.34], [4.33, 0.34, 27.67], [1.66, 3.45, 28.17], [1.54, 0.59, 27.72], [0.26, 5.67, 28.48], [3.05, 1.84, 29.0], [0.22, 7.54, 29.02], [0.17, 3.89, 29.43], [2.65, 5.57, 28.85], [5.45, 1.88, 29.67], [3.94, 4.14, 29.87], [1.92, 7.27, 29.99], [3.81, 6.31, 48.59], [2.14, 7.03, 48.83], [1.19, 6.42, 47.26], [4.94, 7.03, 47.22], [3.99, 6.42, 45.6], [4.0, 4.5, 45.63], [1.21, 6.43, 44.03], [4.94, 7.03, 44.03], [4.0, 6.43, 42.44], [4.01, 4.51, 42.44], [4.93, 1.38, 40.84], [4.94, 7.03, 40.84], [4.0, 6.43, 39.25], [2.14, 7.03, 39.25], [1.21, 6.43, 37.65], [4.94, 7.03, 37.65], [4.0, 6.43, 36.05], [4.01, 4.51, 36.07], [1.2, 6.42, 34.51], [4.93, 7.03, 34.44], [4.0, 6.44, 32.8], [4.02, 4.53, 32.92], [1.12, 6.42, 31.45], [4.93, 7.04, 31.18], [1.95, 1.27, 48.59], [0.28, 1.98, 48.83], [4.92, 1.37, 47.26], [3.08, 1.99, 47.22], [2.13, 1.38, 45.6], [2.14, 7.02, 45.63], [4.93, 1.38, 44.03], [3.08, 1.98, 44.03], [2.14, 1.38, 42.44], [2.14, 7.03, 42.44], [3.07, 3.9, 40.84], [3.08, 1.98, 40.84], [2.14, 1.38, 39.25], [0.28, 1.98, 39.25], [4.93, 1.38, 37.65], [3.08, 1.98, 37.65], [2.14, 1.38, 36.07], [2.15, 7.03, 36.08], [4.93, 1.38, 34.49], [3.07, 1.98, 34.48], [2.13, 1.35, 32.88], [2.15, 7.0, 32.95], [4.87, 1.35, 31.43], [3.06, 1.96, 31.35], [0.09, 3.79, 48.59], [4.01, 4.51, 48.83], [3.06, 3.9, 47.26], [1.22, 4.51, 47.22], [0.27, 3.9, 45.6], [0.27, 1.98, 45.63], [3.07, 3.9, 44.03], [1.21, 4.51, 44.03], [0.27, 3.9, 42.44], [0.28, 1.98, 42.44], [1.21, 6.43, 40.84], [1.21, 4.51, 40.84], [0.27, 3.9, 39.25], [4.01, 4.51, 39.25], [3.07, 3.9, 37.65], [1.21, 4.51, 37.65], [0.28, 3.9, 36.05], [0.28, 1.98, 36.07], [3.07, 3.9, 34.5], [1.21, 4.5, 34.45], [0.27, 3.91, 32.84], [0.3, 2.0, 32.91], [3.02, 3.82, 31.47], [1.2, 4.49, 31.13]], "relaxed_positions_A": [[1.86, 3.61, 7.17], [1.86, 0.18, 7.17], [0.15, 5.67, 7.62], [2.99, 1.89, 7.93], [0.19, 7.55, 8.07], [0.19, 3.8, 8.06], [2.46, 5.68, 7.99], [5.29, 1.89, 8.24], [3.95, 4.16, 9.0], [3.95, 7.19, 9.0], [1.1, 4.12, 9.73], [1.1, 7.22, 9.73], [2.59, 1.89, 10.07], [5.21, 5.67, 10.45], [2.82, 7.56, 10.62], [2.82, 3.79, 10.62], [0.39, 1.89, 10.73], [3.02, 5.68, 11.16], [4.48, 3.34, 11.65], [4.48, 0.44, 11.65], [1.7, 3.35, 12.22], [1.7, 0.43, 12.22], [0.22, 5.68, 12.65], [3.19, 1.89, 13.13], [0.0, 0.0, 13.23], [0.0, 3.78, 13.23], [2.4, 5.68, 13.33], [5.37, 1.89, 13.81], [3.89, 4.21, 14.24], [3.89, 7.14, 14.24], [1.09, 4.21, 14.85], [1.09, 7.14, 14.85], [2.58, 1.89, 15.28], [5.2, 5.68, 15.76], [2.79, 0.0, 15.86], [2.79, 3.78, 15.86], [0.39, 1.89, 15.96], [3.01, 5.68, 16.44], [4.5, 3.35, 16.87], [4.5, 0.43, 16.87], [1.7, 3.35, 17.48], [1.7, 0.43, 17.48], [0.22, 5.68, 17.9], [3.19, 1.89, 18.39], [0.0, 0.0, 18.48], [0.0, 3.78, 18.48], [2.4, 5.68, 18.58], [5.37, 1.89, 19.07], [3.89, 4.21, 19.49], [3.89, 7.14, 19.49], [1.09, 4.21, 20.1], [1.09, 7.14, 20.1], [2.58, 1.89, 20.53], [5.2, 5.68, 21.01], [2.79, 0.0, 21.11], [2.79, 3.78, 21.11], [0.39, 1.89, 21.21], [3.01, 5.68, 21.69], [4.5, 3.35, 22.12], [4.5, 0.43, 22.12], [1.7, 3.35, 22.73], [1.7, 0.43, 22.73], [0.22, 5.68, 23.16], [3.19, 1.89, 23.64], [0.0, 0.0, 23.74], [0.0, 3.78, 23.74], [2.4, 5.68, 23.84], [5.37, 1.89, 24.32], [3.88, 4.19, 24.72], [3.88, 7.19, 24.75], [1.05, 4.17, 25.4], [1.07, 7.09, 25.32], [2.54, 1.92, 25.75], [5.21, 5.65, 26.3], [2.73, 0.05, 26.32], [2.82, 3.73, 26.34], [0.28, 1.99, 26.5], [2.97, 5.69, 26.76], [4.45, 3.42, 27.39], [4.34, 0.37, 27.63], [1.69, 3.42, 28.13], [1.53, 0.6, 27.74], [0.26, 5.68, 28.47], [3.03, 1.81, 29.03], [0.18, 7.55, 29.04], [0.09, 3.86, 29.33], [2.59, 5.54, 28.86], [5.42, 1.88, 29.68], [3.88, 4.16, 29.89], [1.97, 7.27, 29.99], [3.81, 6.31, 48.61], [2.15, 7.03, 48.85], [1.2, 6.42, 47.28], [4.94, 7.03, 47.23], [3.99, 6.42, 45.62], [4.0, 4.5, 45.65], [1.21, 6.43, 44.05], [4.94, 7.03, 44.05], [4.0, 6.43, 42.45], [4.01, 4.51, 42.45], [4.93, 1.38, 40.86], [4.94, 7.03, 40.86], [4.0, 6.43, 39.26], [2.15, 7.03, 39.26], [1.21, 6.43, 37.67], [4.94, 7.03, 37.67], [4.01, 6.43, 36.06], [4.02, 4.51, 36.09], [1.2, 6.42, 34.52], [4.94, 7.03, 34.46], [4.01, 6.45, 32.81], [4.02, 4.53, 32.93], [1.14, 6.43, 31.46], [4.95, 7.05, 31.21], [1.95, 1.27, 48.61], [0.28, 1.99, 48.85], [4.92, 1.37, 47.28], [3.08, 1.99, 47.23], [2.13, 1.38, 45.62], [2.14, 7.02, 45.65], [4.93, 1.38, 44.05], [3.08, 1.98, 44.05], [2.14, 1.38, 42.45], [2.15, 7.03, 42.45], [3.07, 3.9, 40.86], [3.08, 1.98, 40.86], [2.14, 1.38, 39.26], [0.28, 1.98, 39.26], [4.93, 1.38, 37.67], [3.08, 1.98, 37.67], [2.14, 1.38, 36.08], [2.15, 7.03, 36.09], [4.93, 1.39, 34.5], [3.08, 1.98, 34.5], [2.13, 1.35, 32.9], [2.16, 7.0, 32.96], [4.87, 1.36, 31.46], [3.06, 1.96, 31.37], [0.09, 3.79, 48.61], [4.01, 4.51, 48.85], [3.06, 3.9, 47.28], [1.22, 4.51, 47.23], [0.27, 3.9, 45.62], [0.27, 1.98, 45.65], [3.07, 3.9, 44.05], [1.21, 4.51, 44.05], [0.28, 3.9, 42.45], [0.28, 1.98, 42.45], [1.21, 6.43, 40.86], [1.21, 4.51, 40.86], [0.28, 3.9, 39.26], [4.01, 4.51, 39.26], [3.07, 3.9, 37.67], [1.21, 4.51, 37.67], [0.28, 3.9, 36.07], [0.29, 1.98, 36.08], [3.08, 3.91, 34.51], [1.21, 4.5, 34.46], [0.28, 3.92, 32.83], [0.3, 2.01, 32.92], [2.99, 3.82, 31.49], [1.2, 4.5, 31.14]], "largest_force_eV_per_A": 0.044}, "notes_on_the_results": {"warnings": ["The joined cell has rearranged, moving an atom of O in YFeO₃ by 1.9 Å, and another search could end elsewhere."]}, "run_times": ["structure search with the learned potential PET-MAD and D3 (162 atoms): 437 s on 16 vCPUs (AMD EPYC).", "r²SCAN+rVV10 potentials and edges of a bulk crystal in our DFT code, 2 runs (2 to 20 atoms): 6 to 20 s each on 16 vCPUs (AMD EPYC, Intel Xeon).", "HSE06 band edges of a bulk crystal in our DFT code, 2 runs (2 to 20 atoms): 4 to 21 s each on 16 vCPUs (AMD EPYC).", "r²SCAN+rVV10 relaxation of a slab in our DFT code, 3 runs (72 to 162 atoms): 43 to 532 s each on 16 vCPUs (AMD EPYC).", "r²SCAN+rVV10 single point of a slab in our DFT code (162 atoms): 380 s on 60 vCPUs (Intel Xeon).", "r²SCAN+rVV10 single point of a slab in our DFT code, 2 runs (72 to 90 atoms): 41 to 139 s each on 16 vCPUs (AMD EPYC, Intel Xeon)."]}